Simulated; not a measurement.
{"reaction": "RhH(CO)4 + SiH2Cl2 → RhCl(CO)4 + SiH3Cl", "what": "Exchange of ligands in the gas: H on Rh changes places with Cl on the Si of SiH2Cl2.", "about": "One reaction of two uncharged molecules in the gas. The first is a precursor for atomic layer or chemical vapour deposition, a fragment of one or the product of its earlier exchanges, and the other a co-reactant, etchant, by-product or radical that it may meet. Such reactions run where doses overlap, and are only analogues of those on a surface. The reaction was listed by rule, so the same pair may react faster in another way, and its molecules may never have been made. Each is taken as a monomer, though some, such as BH3 and many of Al's, dimerise. Formulas show which atoms are joined, and no multiple bonds.", "method": {"program": "PySCF 2.15.1, in Gaussian basis sets with density fitting. Elements beyond Kr have scalar-relativistic core potentials, and lighter ones no relativity.", "search": "The learned potential OrbMol-v2 searched each molecule's shapes, conformers and spins. It sought the path from random guesses with the bonds half made, and by drawing the free molecules together, and followed each saddle down on both sides. Isomers of one complex are taken to interconvert freely.", "structures": "The lowest few forms of each molecule and the lowest path's saddles were relaxed in ωB97X-D3(BJ), in def2-TZVP with def2-SVP on C and H. So were that path's intermediates, and the reactants' complex and the deepest one where the potential binds them by over 34 kJ/mol, in one whole spin. That functional also gave the harmonic vibrations (by finite differences), the dipoles, the Mayer bond orders and the Hirshfeld charges, whose free atoms are spherical, spin-restricted Hartree–Fock ones.", "energies": "Single points on those structures in def2-TZVPD, with no counterpoise correction. ωB97M-V is the main method, and each molecule has the spin that is lowest in it. Open shells are unrestricted, and so is a singlet saddle, pair's complex or molecule with a partly filled d shell, where ωB97X-D3(BJ) finds that lower. Those states were tested for stability only in that functional, from which the others start. The d⁰ molecules of Cr, Ru and Os were tested too, unless a doubt says otherwise, but are taken as open shells only where all four functionals prefer that by 8 kJ/mol or more, since exact exchange favours it. Other singlet molecules are restricted and untested. r²SCAN has no exact exchange, and usually puts barriers too low. Spin–orbit coupling is left out, but for the levels of free O, OH and halogen atoms, which are from separate first-order PBE0 runs in our DFT code.", "CCSD(T)": "On restricted Hartree–Fock orbitals with a frozen core, in def2-TZVPP, plus MP2's change on going to def2-QZVPP. It isn't extrapolated to a complete basis. Transition metals' outer s and p shells, and the d shells of Ga to Br and In to I, are correlated in these valence bases with no counterpoise correction, which overbinds their saddles and complexes (by up to 26 kJ/mol, or 39%, in a few tests in MP2).", "thermal_terms": "Ideal gases at 1 bar, of rigid rotors with unscaled harmonic vibrations, each in one conformer. The entropy of modes under about 100 cm⁻¹ is damped by Grimme's formula. All the methods share these terms.", "rates": "Transition-state theory from the free reactants over each saddle, with Eckart's tunnelling. That is in series with their meeting, as hard spheres 5 Å across, and with the products' parting, by detailed balance with such a meeting (or for a single product, with its falling apart at kT/h). They're forward rates, in the limit of high pressure, with any complex in a steady state. An error of 10 kJ/mol changes one eightfold at 300 °C. The shared entropies' error can be tenfold too, and isn't in the spread."}, "known_errors": ["Against measurements on small molecules, ωB97M-V missed three of our five marks. Its reaction enthalpies are off by 7 kJ/mol on average (8%) in 27 cases with no transition metal, which passed, and by 20 (24%) in 14 with one, which missed. Its 16 rates of abstraction are off threefold on average, which passed. Its 12 other rates are off twentyfold, and their changes between like cases by 106%, which missed. The worst are its only two of transition metals: Ti(NMe2)4 with NH3 is ten million times too slow, for no known reason, and Fe(CO)4 with H2, which changes spin, 20,000 times too fast. Its 20 activation energies are off by 7 kJ/mol (42%), which missed. In that order CCSD(T), which lacks that Ti case, is off by 6%, 16%, elevenfold, eightfold and 21%. Four more cases have no calculated rate. Nearly all the rates are of silanes and germanes, and none is of Mo, W, Ru, Rh or Ir, nor of an exchange between centres, a silylation, an addition to an oxo or a transfer of O.", "In 47 random cases with a rate, most of them small, a separate search from other random starts gave one over ten times higher in 1 (2%), by 300,000 times, and over ten times lower in 2.", "DFT refines only the potential's lowest saddle for a stage, unless that fails. "], "molecules": {"RhH(CO)4": {"spin": "singlet", "reacting_bonds": ["Rh–H 1.58 Å, order 0.78"], "charges_e": ["Rh +0.16"], "dipole_D": 0.74, "symmetry_number": 3}, "SiH2Cl2": {"spin": "singlet", "reacting_bonds": ["Si–Cl 2.04 Å, order 1.18"], "charges_e": ["Si +0.35"], "dipole_D": 1.23, "symmetry_number": 2}, "RhCl(CO)4": {"spin": "singlet", "reacting_bonds": ["Rh–Cl 2.36 Å, order 0.90"], "charges_e": ["Rh +0.23"], "dipole_D": 4.04, "symmetry_number": 3}, "SiH3Cl": {"spin": "singlet", "reacting_bonds": ["Si–H 1.48 Å, order 0.95"], "charges_e": ["Si +0.34"], "dipole_D": 1.34, "symmetry_number": 3}}, "reaction_enthalpy_at_298_K_kJ_mol": {"ωB97M-V": 88.3, "PW6B95-D3(BJ)": 85.3, "PBE0-D3(BJ)": 93.6, "r²SCAN-D4": 95.9, "CCSD(T)": 90.7, "range": "10.6 kJ/mol, 12% of their mean size", "signs": "agree"}, "of_which_zero_point_kJ_mol": -3.0, "reaction_entropy_at_298_K_J_mol_K": -0.3, "ωB97M-V_reaction_free_energy_at_1_bar_kJ_mol": {"100 °C": 88.6, "200 °C": 89.0, "300 °C": 89.3, "400 °C": 89.7}, "paths": [{"whole_spin": "singlet", "tries": 192, "path": "The lowest found. A lower one may exist.", "stages": [{"saddle_between": "the reactants' complex and the products' complex, by descents on the potential, whose saddle is like this one", "imaginary_mode_cm-1": "91i", "enthalpy_over_the_free_reactants_at_298_K_kJ_mol": {"ωB97M-V": 136.8, "PW6B95-D3(BJ)": 127.0, "PBE0-D3(BJ)": 142.5, "r²SCAN-D4": 158.3, "range": "31.3 kJ/mol, 22% of their mean size", "signs": "agree"}, "of_which_zero_point_kJ_mol": 2.9, "entropy_at_298_K_J_mol_K": -158.3, "parting": ["Rh–H 2.34 Å, order 0.12", "Si–Cl 2.52 Å, order 0.48"], "forming": ["Rh–Cl 3.10 Å, order 0.21", "Si–H 1.49 Å, order 0.81"], "other_bonds_between_the_two": ["Rh–Si 3.10 Å, order 0.12"], "charge_on_the_first_reactants_atoms_e": 0.57, "structure_Å": "Rh 0.00 0.00 0.00; C -0.77 -1.40 1.13; O -1.19 -2.19 1.81; C 1.58 -1.11 -0.27; O 2.50 -1.75 -0.41; C -1.42 1.25 0.60; O -2.21 1.95 0.99; C 0.90 1.53 -0.89; O 1.44 2.39 -1.37; H -0.49 -1.15 -1.98; Cl -1.65 1.27 -2.30; Si -1.97 -1.21 -2.06; H -2.57 -1.21 -3.40; H -2.81 -0.80 -0.91; Cl -2.03 -3.33 -1.60"}]}], "rates": {"°C": [100, 200, 300, 400], "log10_rate_constant_cm3_per_molecule_and_s": {"ωB97M-V": [-33.9, -29.8, -27.1, -25.1], "PW6B95-D3(BJ)": [-32.6, -28.7, -26.2, -24.4], "PBE0-D3(BJ)": [-34.7, -30.4, -27.6, -25.6], "r²SCAN-D4": [-36.9, -32.2, -29.0, -26.8], "range": [4.3, 3.5, 2.8, 2.4]}, "ωB97M-V_log10_chance_per_collision": [-24.4, -20.3, -17.6, -15.7], "ωB97M-V_limited_at_300_°C_by": "a saddle", "ωB97M-V_tunnelling_factor_at_the_highest_saddle": [1.0, 1.0, 1.0, 1.0]}, "doubts": ["Some of these results are doubtful; see the notes after them."], "notes_on_the_results": {"doubts": ["On the potential the singlet saddle's descent towards the reactants stops in a strained form, about 115 kJ/mol over them. The way between the two wasn't sought, so the barrier may be higher."]}, "run_times": ["search over shapes, conformers and spins, with the learned potential OrbMol-v2, 4 runs (5 to 10 atoms): 12 to 57 s each on 4 vCPUs (AMD EPYC, Intel Xeon).", "ωB97X-D3(BJ) relaxations and vibrations, and single points in four functionals, in PySCF, 2 runs (10 atoms): 770 to 1,029 s each on 8 vCPUs (AMD EPYC).", "ωB97X-D3(BJ) relaxations and vibrations, and single points in four functionals, in PySCF, 2 runs (5 atoms): 37 to 66 s each on 4 vCPUs (AMD EPYC).", "search for a reaction's path, with the learned potential OrbMol-v2, 2 runs (15 atoms): 515 to 633 s each on 16 vCPUs (AMD EPYC).", "ωB97X-D3(BJ) saddle search and vibrations, and single points in four functionals, in PySCF (15 atoms): 1,341 s on 16 vCPUs (AMD EPYC).", "CCSD(T) in a triple-zeta basis, and MP2 in that and a quadruple-zeta one, in PySCF (10 atoms): 1,965 s on 16 vCPUs (AMD EPYC).", "CCSD(T) in a triple-zeta basis, and MP2 in that and a quadruple-zeta one, in PySCF, 2 runs (5 atoms): 24 to 63 s each on 4 vCPUs (AMD EPYC).", "CCSD(T) in a triple-zeta basis, and MP2 in that and a quadruple-zeta one, in PySCF (10 atoms): 4,233 s on 32 vCPUs (Intel Xeon)."]}